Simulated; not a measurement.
{"series": "Adsorption of H2S on hydroxylated (0001) faces of semiconductors, beyond DFT", "what_changes": "the compound", "about": "These values are gathered from the members' own records, and the series may have further members that aren't given here. A pair of members is compared in the methods that have both. The methods disagree on it if two put it in opposite orders, each by more than any stated margin, and it's otherwise too close to tell if one is within that margin. Signs are counted likewise. A percentage is null where the mean size is within the margin. Agreement between methods doesn't show that they're right.", "quantities": [{"quantity": "adsorption energy, in eV", "methods_and_checks": ["Plane-wave PAW DFT, with one adsorbate in a periodic slab's cell. A learned potential proposed the poses, r²SCAN+rVV10 relaxed the best, and the other functionals took its lowest structure, which they relaxed again on metals and left as it was elsewhere, so another form may be lower in them. Each value is for the lowest structure found in which the adsorbate stays whole, counted from the clean slab and the free adsorbate, and is negative for binding. A member that reacted in every start, or in effect in its lowest structure, is missing. Reactions weren't searched for and no barrier was calculated, so a member with no remark on a lower product may be only metastable too. Members can also differ in their cell, as each one's coverage shows, and unlike surfaces in their slab's thickness and in how fully they're ended. The methods beyond DFT are single points on r²SCAN+rVV10's structures. The RPA takes the whole slab and PBEsol's orbitals, and rSE adds renormalised single excitations. A CCSD(T)-corrected value is RPA+rSE's on the slab, or failing that r²SCAN+rVV10's, plus CCSD(T)'s difference from it on a capped cluster."], "members": [{"member": "4H-SiC(0001), with one OH on each top Si atom", "note": "1.0 per nm²; hydrogen-bonded; in r²SCAN+rVV10 its class is unchecked against measurements; in CCSD(T) its class is unchecked against measurements", "CCSD(T)-corrected": -0.2, "RPA+rSE": -0.2, "RPA": -0.14, "r²SCAN+rVV10": -0.23, "rev-vdW-DF2": -0.2, "RPBE-D3": -0.21, "HSE06-D3": -0.25, "ωB97M-V": -0.22}, {"member": "GaN(0001), with OH on three in four of the top Ga atoms and H₂O on the rest", "note": "1.0 per nm²; hydrogen-bonded; counted from a metastable form of the clean slab; in r²SCAN+rVV10 its class is unchecked against measurements; in RPA+rSE its class is unchecked against measurements", "RPA+rSE": -0.36, "RPA": -0.2, "r²SCAN+rVV10": -0.38, "rev-vdW-DF2": -0.36, "RPBE-D3": -0.36, "HSE06-D3": -0.41, "ωB97M-V": -0.29}], "agreement": {"margin": 0.05, "all methods": {"on_each_member's_sign": {"agree": 2, "disagree": 0}, "on_each_pair's_order": {"agree": 1, "disagree": 0}}, "RPA against RPA+rSE": {"on_each_member's_sign": {"agree": 2, "disagree": 0}, "on_each_pair's_order": {"agree": 1, "disagree": 0}, "mean_difference": 0.11, "mean_absolute_difference_as_percent_of_the_mean_size": 39.3, "mean_absolute_difference_in_changes_between_members_as_percent_of_their_mean_size": 62.5}, "r²SCAN+rVV10 against RPA+rSE": {"on_each_member's_sign": {"agree": 2, "disagree": 0}, "on_each_pair's_order": {"agree": 1, "disagree": 0}, "mean_difference": -0.025, "mean_absolute_difference_as_percent_of_the_mean_size": 8.9, "mean_absolute_difference_in_changes_between_members_as_percent_of_their_mean_size": 6.2}, "rev-vdW-DF2 against RPA+rSE": {"on_each_member's_sign": {"agree": 2, "disagree": 0}, "on_each_pair's_order": {"agree": 1, "disagree": 0}, "mean_difference": 0.0, "mean_absolute_difference_as_percent_of_the_mean_size": 0.0, "mean_absolute_difference_in_changes_between_members_as_percent_of_their_mean_size": 0.0}, "RPBE-D3 against RPA+rSE": {"on_each_member's_sign": {"agree": 2, "disagree": 0}, "on_each_pair's_order": {"agree": 1, "disagree": 0}, "mean_difference": -0.005, "mean_absolute_difference_as_percent_of_the_mean_size": 1.8, "mean_absolute_difference_in_changes_between_members_as_percent_of_their_mean_size": 6.2}, "HSE06-D3 against RPA+rSE": {"on_each_member's_sign": {"agree": 2, "disagree": 0}, "on_each_pair's_order": {"agree": 1, "disagree": 0}, "mean_difference": -0.05, "mean_absolute_difference_as_percent_of_the_mean_size": 17.9, "mean_absolute_difference_in_changes_between_members_as_percent_of_their_mean_size": 0.0}, "ωB97M-V against RPA+rSE": {"on_each_member's_sign": {"agree": 2, "disagree": 0}, "on_each_pair's_order": {"agree": 1, "disagree": 0}, "mean_difference": 0.025, "mean_absolute_difference_as_percent_of_the_mean_size": 16.1, "mean_absolute_difference_in_changes_between_members_as_percent_of_their_mean_size": 56.3}}}]}